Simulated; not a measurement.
{"series": "Pt in place of Nb at the dislocations of Nb", "what_changes": "the dislocation", "about": "These values are gathered from the members' own records, and the series may have further members that aren't given here. A pair of members is compared in the methods that have both. The methods disagree on it if two put it in opposite orders, each by more than any stated margin, and it's otherwise too close to tell if one is within that margin. Signs are counted likewise. A percentage is null where the mean size is within the margin. Agreement between methods doesn't show that they're right.", "quantities": [{"quantity": "the binding energy at the best place found, in eV (positive for attraction)", "methods_and_checks": ["Plane-wave PAW DFT, on periodic arrays of dislocations 1 to 4 nm apart. PBEsol relaxed the structures, or RPBE those of Fe, Co and Ni, and the other methods are single points. This kind of calculation narrowly missed its check against measurements. r²SCAN gave 9 of 13 bindings within a factor of 1.5 (median error 18%), while H in Al, N in Fe, O in Ta and Ag in Al were 36 to 70% too weak. Differences between like cases had 13 of 16 signs right, but a median error of 53%, where 50% was allowed. That covers only the hosts Al, Fe, Ni, Cu, Ag, Ta and W."], "members": [{"member": "1/2⟨111⟩ edge dislocation", "PBEsol": 0.06, "r²SCAN": 0.05, "RPBE": 0.08}, {"member": "1/2⟨111⟩ screw dislocation", "note": "Its record lists doubts.", "PBEsol": -0.1, "r²SCAN": -0.08, "RPBE": -0.08}, {"member": "1/2⟨111⟩ 71° mixed dislocation", "PBEsol": 0.03, "r²SCAN": 0.05, "RPBE": 0.09}], "agreement": {"margin": 0.03, "all methods": {"on_each_member's_sign": {"agree": 2, "disagree": 0, "too_close_to_tell": 1}, "on_each_pair's_order": {"agree": 2, "disagree": 0, "too_close_to_tell": 1}}, "r²SCAN against PBEsol": {"on_each_member's_sign": {"agree": 2, "disagree": 0, "too_close_to_tell": 1}, "on_each_pair's_order": {"agree": 2, "disagree": 0, "too_close_to_tell": 1}, "mean_difference": 0.01, "mean_absolute_difference_as_percent_of_the_mean_size": 26.3, "mean_absolute_difference_in_changes_between_members_as_percent_of_their_mean_size": 18.8}, "RPBE against PBEsol": {"on_each_member's_sign": {"agree": 2, "disagree": 0, "too_close_to_tell": 1}, "on_each_pair's_order": {"agree": 2, "disagree": 0, "too_close_to_tell": 1}, "mean_difference": 0.0333, "mean_absolute_difference_as_percent_of_the_mean_size": 52.6, "mean_absolute_difference_in_changes_between_members_as_percent_of_their_mean_size": 25.0}}}]}